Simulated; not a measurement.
{"material": "R-3c Ga₂O₃(01-12) on P2₁/c La₂SiO₅(100)", "family": "junctions of semiconductors and insulators", "design": {"substrate": "La2SiO5", "film": "Ga2O3 R-3c", "fit": 1}, "method": "One abrupt interface between two stoichiometric slabs in vacuum, at 0 K, with the film strained to the substrate. Indices are on the axes of each space group's standard setting. Each crystal was relaxed beforehand in r²SCAN+rVV10 in VASP. The learned potential PET-MAD ranked its faces and endings, and with D3 chose the arrangement, and but for magnetic metals and some other magnets set the film's thinning and inner displacements and each slab's far face, which DFT holds as they are. r²SCAN+rVV10 in our DFT code (PAW, 480 eV, dipole correction) relaxed up to 6 Å on each side of the interface, and the same atoms of each slab alone, for up to three pairs of endings. The values are those of the pair with the highest work of separation less the cost of its two cuts, which is the potential's less what the bare slabs gain in DFT. Band edges are those of the unstrained bulk crystals in HSE06, plus any spin–orbit shift from r²SCAN in VASP, lined up by the atoms' potentials in each slab's middle, and followed to the interface along any field there.", "check_against_measurements": {"summary": "The valence offsets were compared with published measurements on 103 pairs, whatever face was measured, and the conduction offsets on 40, many of them derived from measured gaps. They were 0.91 and 0.93 eV off (root mean square). Half of the valence offsets were within 0.38 eV, but 19 missed by over 1 eV, and the worst by 3.9 eV. Sorted afterwards, those with a face that is said to be made neutral by a partly filled plane, or with a warning of a field, did no better than predicting no change, and those with a gap of over 6 eV were about 1.2 eV off. The work and the dipole are unchecked. About a fifth of the library was added after this comparison: most of its magnets, ordered alloys and semimetals, every crystal of over 24 atoms, and those with Pr, Nd or a noble gas.", "properties": {"valence offset": {"bar": "missed, with a mean error in a change of 0.92 eV, against a bar of 0.35 and 1.76 for predicting no change", "least_change_taken_as_resolved": "0.95 eV"}, "conduction offset": {"bar": "missed, with a mean error in a change of 0.70 eV, against a bar of 0.35 and 1.42 for predicting no change", "least_change_taken_as_resolved": "0.95 eV"}}}, "known_limit": "Our DFT code often warns that a k-mesh, which is shifted off Γ, lacks the crystal's symmetry. For 107 bulk crystals with that warning, the HSE06 gaps were within 0.1 eV of VASP's. Its effect on the slabs is untested.", "warnings": ["Only those faces of La₂SiO₅ that have small cells were tried, so it may have one of lower energy.", "Nothing tests whether the two crystals would react, or whether this interface could be grown. Other faces, endings or oxygen contents can give very different values."], "caution": "Some of these results are doubtful; see the notes after them.", "substrate": {"formula": "La2SiO5", "space_group": "P2_1/c", "lattice_lengths_A": [9.279, 7.502, 7.012], "face": "(100)", "cells_in_the_ending": 1, "outer_planes_before_relaxing": "La₂O₂, O₂ at 0.4 Å, Si₂O₂ at 1.0 Å, O₄ at 2.6 Å", "hse06_gap_eV": 6.24, "r2scan_rvv10_gap_without_spin_orbit_coupling_eV": 5.07, "spin_orbit_coupling_included": true, "bare_ionisation_energy_eV": 6.04, "bare_electron_affinity_eV": -0.2}, "film": {"formula": "Ga2O3", "space_group": "R-3c", "lattice_lengths_A": [4.985, 4.985, 13.421], "face": "(01-12)", "cells_in_the_ending": 1, "outer_planes_before_relaxing": "O₂, Ga₂ at 0.3 Å, O₂ at 1.1 Å, Ga₂ at 1.9 Å", "note": "The lattice lengths are the unstrained crystal's, and the bare levels the strained film's.", "hse06_gap_eV": 4.63, "r2scan_rvv10_gap_without_spin_orbit_coupling_eV": 3.53, "spin_orbit_coupling_included": true, "bare_ionisation_energy_eV": 8.12, "bare_electron_affinity_eV": 3.48}, "fit": "2 cells of Ga₂O₃(01-12) on 1 of La₂SiO₅(100), with [2-201] along [001], in 52.6 Å² and 196 atoms; the film is strained by +4.4% and −5.0% in the plane and +0.7% along its normal", "values": {"valence_offset_eV": 0.33, "conduction_offset_eV": -1.28, "work_of_separation_J_per_m2": 1.57, "shortest_distance_across_A": 1.91, "interface_dipole_eV": 2.4, "alignment": "straddling (type I), with the lower conduction edge in Ga₂O₃ and the higher valence edge in Ga₂O₃"}, "standard_errors": {}, "definitions": {"valence_offset_eV": "The film's valence edge less the substrate's.", "conduction_offset_eV": "The film's conduction edge less the substrate's.", "work_of_separation_J_per_m2": "The energy to part the interface into two relaxed slabs, with the film still strained.", "shortest_distance_across_A": "The shortest distance between an atom of the substrate and one of the film.", "interface_dipole_eV": "How far joining raises the film's levels against the substrate's, from where a common vacuum level puts them."}, "search": ["the learned potential PET-MAD, with D3's dispersion, relaxed 32 placings, and has a work of separation of 1.61 J/m² for this one", "La₂SiO₅ ends, before relaxing and in one cell of its face, in La₂O₂, O₂ at 0.4 Å, Si₂O₂ at 1.0 Å, O₄ at 2.6 Å", "Ga₂O₃ ends, before relaxing and in one cell of its face, in O₂, Ga₂ at 0.3 Å, O₂ at 1.1 Å, Ga₂ at 1.9 Å"], "other_endings": [], "bonding": "shortest distance across 1.91 Å (Ga–O, the film's atom first); contacts within 1.17 times their covalent radii and 0.7 Å of both atoms' shortest: Ga–O 5.7 per nm² at 1.91–1.97 Å, O–La 7.6 per nm² at 2.41–2.55 Å, Ga–La 1.9 per nm² at 3.11 Å", "structure": {"cell_A": [[7.012, 0.0, 0.0], [0.0, 7.502, 0.0], [0.0, 0.0, 57.6]], "symbols": "O O La La O O Si Si O O O O O O La La La La O O O O O O Si Si O O La La O O O O La La O O Si Si O O O O O O La La La La O O O O O O Si Si O O La La O O O O La La O O Si Si O O O O O O La La La La O O O O O O Si Si O O La La O O O O Ga Ga O O Ga Ga O O O O Ga Ga O O Ga Ga O O O O Ga Ga O O Ga Ga O O O O Ga Ga O O Ga Ga O O O O Ga Ga O O Ga Ga O O O O Ga Ga O O Ga Ga O O O O Ga Ga O O Ga Ga O O O O Ga Ga O O Ga Ga O O O O Ga Ga O O Ga Ga O O O O Ga Ga O O Ga Ga O O", "substrate_atoms": 96, "positions_from_the_learned_potential_A": [[3.19, 2.06, 7.32], [6.69, 1.68, 7.33], [3.08, 4.42, 7.3], [6.58, 6.83, 7.29], [5.38, 4.18, 7.28], [1.88, 7.06, 7.27], [3.0, 0.57, 7.91], [6.5, 3.17, 7.91], [0.81, 4.18, 7.94], [4.32, 7.07, 7.94], [2.75, 0.82, 9.55], [6.26, 2.93, 9.55], [3.13, 4.63, 9.55], [6.64, 6.61, 9.55], [0.79, 4.69, 10.43], [4.3, 6.56, 10.43], [4.02, 2.74, 10.68], [0.52, 1.01, 10.67], [1.76, 2.82, 11.56], [5.26, 0.93, 11.56], [2.02, 6.49, 11.63], [5.53, 4.76, 11.63], [4.12, 3.22, 13.14], [0.61, 0.53, 13.14], [1.83, 6.92, 13.19], [5.33, 4.34, 13.19], [6.6, 3.47, 13.77], [3.09, 0.28, 13.77], [1.92, 2.6, 13.99], [5.43, 1.15, 13.99], [1.59, 5.65, 14.15], [5.09, 5.61, 14.15], [0.29, 1.86, 15.78], [3.79, 1.89, 15.78], [6.96, 4.91, 15.94], [3.46, 6.35, 15.94], [2.29, 4.03, 16.15], [5.79, 7.22, 16.15], [0.05, 0.58, 16.73], [3.55, 3.17, 16.73], [4.77, 4.28, 16.78], [1.26, 6.97, 16.78], [6.86, 0.99, 18.31], [3.36, 2.76, 18.31], [0.12, 4.7, 18.36], [3.62, 6.55, 18.36], [4.86, 4.69, 19.26], [1.36, 6.57, 19.26], [1.06, 2.82, 19.46], [4.57, 0.94, 19.46], [5.81, 2.8, 20.35], [2.3, 0.95, 20.35], [6.07, 6.51, 20.41], [2.57, 4.74, 20.41], [1.16, 3.22, 21.93], [4.66, 0.53, 21.93], [5.88, 6.92, 21.98], [2.37, 4.34, 21.98], [3.64, 3.47, 22.56], [0.13, 0.28, 22.56], [5.97, 2.6, 22.78], [2.47, 1.15, 22.78], [5.64, 5.65, 22.94], [2.13, 5.61, 22.94], [4.34, 1.86, 24.57], [0.83, 1.89, 24.57], [4.0, 4.91, 24.73], [0.5, 6.35, 24.73], [6.34, 4.03, 24.95], [2.83, 7.22, 24.95], [4.1, 0.58, 25.53], [0.59, 3.17, 25.53], [1.8, 4.28, 25.58], [5.31, 6.97, 25.58], [3.91, 0.96, 27.1], [0.4, 2.81, 27.1], [4.11, 4.76, 27.23], [0.67, 6.54, 27.12], [1.82, 4.7, 28.03], [5.47, 6.52, 28.06], [5.07, 2.76, 28.36], [1.65, 0.98, 28.28], [2.71, 2.89, 29.11], [6.49, 0.95, 29.01], [4.25, 7.34, 29.98], [6.74, 4.57, 29.37], [4.95, 3.33, 30.64], [1.67, 7.06, 30.28], [3.08, 7.21, 31.12], [6.4, 3.99, 30.91], [0.37, 2.76, 31.38], [3.03, 1.09, 32.0], [2.72, 3.47, 31.56], [6.48, 0.28, 31.35], [3.48, 5.89, 31.97], [6.51, 5.29, 31.88], [0.81, 7.21, 50.33], [5.28, 0.77, 50.29], [6.1, 6.62, 49.86], [5.84, 2.49, 49.91], [4.1, 6.19, 49.35], [6.26, 4.84, 49.25], [4.47, 4.47, 48.51], [4.39, 0.68, 48.45], [6.22, 7.42, 48.05], [1.64, 6.24, 48.06], [3.97, 7.49, 46.69], [5.03, 4.89, 46.7], [5.75, 2.95, 46.32], [5.74, 6.67, 46.35], [0.4, 6.41, 45.57], [6.03, 1.22, 45.55], [0.68, 4.68, 44.79], [4.2, 4.71, 44.76], [5.97, 3.88, 44.45], [4.92, 6.49, 44.45], [0.25, 0.23, 43.01], [4.8, 1.36, 43.02], [5.54, 6.93, 42.68], [5.52, 3.15, 42.7], [3.7, 6.64, 41.91], [5.82, 5.2, 41.9], [3.97, 4.91, 41.13], [0.48, 4.94, 41.11], [5.75, 0.36, 40.79], [1.2, 6.72, 40.79], [0.04, 4.21, 39.36], [4.59, 5.34, 39.36], [5.33, 3.41, 39.02], [5.31, 7.13, 39.05], [6.99, 6.87, 38.27], [5.6, 1.68, 38.25], [0.23, 5.13, 37.5], [3.77, 5.16, 37.49], [5.52, 4.33, 37.12], [4.49, 6.95, 37.15], [6.81, 0.69, 35.78], [0.81, 5.6, 35.74], [5.1, 7.37, 35.41], [5.01, 3.63, 35.35], [3.26, 7.18, 34.6], [5.35, 5.71, 34.49], [3.51, 5.41, 33.83], [0.05, 5.44, 33.72], [5.39, 0.94, 33.43], [0.7, 7.29, 33.5], [4.32, 3.46, 50.33], [1.77, 4.52, 50.29], [2.59, 2.87, 49.86], [2.33, 6.24, 49.91], [0.59, 2.44, 49.35], [2.75, 1.09, 49.25], [0.96, 0.72, 48.51], [0.88, 4.43, 48.45], [2.71, 3.67, 48.05], [5.14, 2.48, 48.06], [0.46, 3.74, 46.69], [1.52, 1.14, 46.7], [2.24, 6.7, 46.32], [2.24, 2.92, 46.35], [3.91, 2.66, 45.57], [2.52, 4.97, 45.55], [4.19, 0.93, 44.79], [0.7, 0.96, 44.76], [2.46, 0.13, 44.45], [1.41, 2.74, 44.45], [3.76, 3.98, 43.01], [1.3, 5.11, 43.02], [2.03, 3.18, 42.68], [2.02, 6.9, 42.7], [0.19, 2.89, 41.91], [2.31, 1.45, 41.9], [0.47, 1.16, 41.13], [3.99, 1.19, 41.11], [2.25, 4.11, 40.79], [4.71, 2.97, 40.79], [3.55, 0.46, 39.36], [1.09, 1.59, 39.36], [1.82, 7.16, 39.02], [1.8, 3.38, 39.05], [3.47, 3.12, 38.26], [2.09, 5.43, 38.25], [3.75, 1.39, 37.49], [0.28, 1.44, 37.5], [2.03, 0.59, 37.12], [0.98, 3.21, 37.11], [3.31, 4.51, 35.74], [4.36, 1.81, 35.71], [1.59, 3.73, 35.34], [1.56, 7.31, 35.4], [6.7, 3.42, 34.56], [1.84, 1.99, 34.5], [0.0, 1.62, 34.1], [3.59, 1.55, 33.83], [1.75, 4.64, 33.56], [4.1, 3.44, 33.52]], "relaxed_positions_A": [[3.19, 2.06, 7.32], [6.69, 1.68, 7.33], [3.08, 4.42, 7.3], [6.58, 6.83, 7.29], [5.38, 4.18, 7.28], [1.88, 7.06, 7.27], [3.0, 0.57, 7.91], [6.5, 3.17, 7.91], [0.81, 4.18, 7.94], [4.32, 7.07, 7.94], [2.75, 0.82, 9.55], [6.26, 2.93, 9.55], [3.13, 4.63, 9.55], [6.64, 6.61, 9.55], [0.79, 4.69, 10.43], [4.3, 6.56, 10.43], [4.02, 2.74, 10.68], [0.52, 1.01, 10.67], [1.76, 2.82, 11.56], [5.26, 0.93, 11.56], [2.02, 6.49, 11.63], [5.53, 4.76, 11.63], [4.12, 3.22, 13.14], [0.61, 0.53, 13.14], [1.83, 6.92, 13.19], [5.33, 4.34, 13.19], [6.6, 3.47, 13.77], [3.09, 0.28, 13.77], [1.92, 2.6, 13.99], [5.43, 1.15, 13.99], [1.59, 5.65, 14.15], [5.09, 5.61, 14.15], [0.29, 1.86, 15.78], [3.79, 1.89, 15.78], [6.96, 4.91, 15.94], [3.46, 6.35, 15.94], [2.29, 4.03, 16.15], [5.79, 7.22, 16.15], [0.05, 0.58, 16.73], [3.55, 3.17, 16.73], [4.77, 4.28, 16.78], [1.26, 6.97, 16.78], [6.86, 0.99, 18.31], [3.36, 2.76, 18.31], [0.12, 4.7, 18.36], [3.62, 6.55, 18.36], [4.86, 4.69, 19.26], [1.36, 6.57, 19.26], [1.06, 2.82, 19.46], [4.57, 0.94, 19.46], [5.81, 2.8, 20.35], [2.3, 0.95, 20.35], [6.07, 6.51, 20.41], [2.57, 4.74, 20.41], [1.16, 3.22, 21.93], [4.66, 0.53, 21.93], [5.88, 6.92, 21.98], [2.37, 4.34, 21.98], [3.64, 3.47, 22.56], [0.13, 0.28, 22.56], [5.97, 2.6, 22.78], [2.47, 1.15, 22.78], [5.64, 5.65, 22.94], [2.13, 5.61, 22.94], [4.34, 1.86, 24.57], [0.83, 1.89, 24.57], [4.0, 4.91, 24.73], [0.5, 6.35, 24.73], [6.34, 4.03, 24.95], [2.83, 7.22, 24.95], [4.1, 0.58, 25.53], [0.59, 3.17, 25.53], [1.8, 4.28, 25.58], [5.31, 6.97, 25.58], [3.9, 0.96, 27.11], [0.39, 2.8, 27.11], [4.11, 4.76, 27.26], [0.67, 6.56, 27.13], [1.81, 4.7, 28.02], [5.48, 6.54, 28.05], [5.07, 2.77, 28.38], [1.65, 0.98, 28.28], [2.7, 2.89, 29.13], [6.5, 0.96, 29.04], [4.28, 7.33, 30.01], [6.74, 4.56, 29.39], [4.95, 3.3, 30.68], [1.68, 7.05, 30.28], [3.09, 7.2, 31.13], [6.41, 3.98, 30.93], [0.38, 2.76, 31.42], [3.03, 1.08, 32.02], [2.73, 3.45, 31.57], [6.48, 0.28, 31.35], [3.47, 5.87, 31.98], [6.51, 5.29, 31.9], [0.81, 7.21, 50.33], [5.28, 0.77, 50.3], [6.1, 6.62, 49.86], [5.84, 2.49, 49.91], [4.09, 6.19, 49.35], [6.25, 4.84, 49.25], [4.47, 4.47, 48.51], [4.39, 0.68, 48.45], [6.21, 7.42, 48.05], [1.64, 6.24, 48.07], [3.97, 7.49, 46.69], [5.03, 4.89, 46.7], [5.75, 2.95, 46.33], [5.74, 6.67, 46.35], [0.4, 6.42, 45.57], [6.03, 1.22, 45.55], [0.68, 4.68, 44.79], [4.2, 4.71, 44.77], [5.96, 3.88, 44.45], [4.92, 6.49, 44.45], [0.25, 0.23, 43.02], [4.8, 1.36, 43.02], [5.54, 6.93, 42.68], [5.52, 3.15, 42.7], [3.69, 6.64, 41.92], [5.82, 5.2, 41.9], [3.97, 4.91, 41.14], [0.48, 4.94, 41.11], [5.75, 0.36, 40.8], [1.2, 6.72, 40.8], [0.04, 4.21, 39.36], [4.59, 5.34, 39.36], [5.32, 3.41, 39.02], [5.31, 7.13, 39.05], [6.99, 6.87, 38.28], [5.6, 1.68, 38.26], [0.24, 5.13, 37.5], [3.77, 5.16, 37.49], [5.53, 4.33, 37.13], [4.49, 6.95, 37.16], [6.81, 0.69, 35.8], [0.82, 5.6, 35.76], [5.11, 7.37, 35.41], [5.01, 3.62, 35.36], [3.27, 7.17, 34.62], [5.35, 5.7, 34.51], [3.52, 5.41, 33.84], [0.06, 5.44, 33.73], [5.39, 0.93, 33.45], [0.7, 7.29, 33.52], [4.31, 3.46, 50.33], [1.77, 4.52, 50.3], [2.59, 2.87, 49.86], [2.33, 6.24, 49.91], [0.59, 2.44, 49.35], [2.75, 1.09, 49.25], [0.96, 0.72, 48.51], [0.88, 4.43, 48.45], [2.71, 3.67, 48.05], [5.14, 2.49, 48.07], [0.46, 3.74, 46.69], [1.52, 1.14, 46.7], [2.24, 6.7, 46.33], [2.23, 2.92, 46.35], [3.91, 2.66, 45.57], [2.52, 4.97, 45.55], [4.19, 0.93, 44.79], [0.69, 0.96, 44.77], [2.46, 0.13, 44.45], [1.41, 2.74, 44.45], [3.76, 3.98, 43.02], [1.3, 5.11, 43.02], [2.03, 3.18, 42.68], [2.02, 6.9, 42.7], [0.19, 2.89, 41.92], [2.31, 1.45, 41.9], [0.47, 1.16, 41.14], [3.99, 1.19, 41.11], [2.25, 4.11, 40.8], [4.71, 2.97, 40.8], [3.55, 0.46, 39.36], [1.08, 1.59, 39.36], [1.82, 7.16, 39.02], [1.8, 3.38, 39.05], [3.48, 3.12, 38.27], [2.09, 5.42, 38.27], [3.76, 1.39, 37.49], [0.28, 1.44, 37.5], [2.03, 0.59, 37.13], [0.99, 3.21, 37.13], [3.31, 4.51, 35.75], [4.37, 1.81, 35.73], [1.59, 3.72, 35.34], [1.56, 7.31, 35.41], [6.71, 3.4, 34.59], [1.86, 1.98, 34.53], [0.02, 1.62, 34.11], [3.6, 1.54, 33.85], [1.76, 4.64, 33.58], [4.11, 3.43, 33.54]], "largest_force_eV_per_A": 0.078}, "notes_on_the_results": {"warnings": ["The joined cell has rearranged, moving an atom of O in La₂SiO₅ by 1.6 Å, and another search could end elsewhere."]}, "run_times": ["structure search with the learned potential PET-MAD and D3 (196 atoms): 677 s on 16 vCPUs (AMD EPYC).", "r²SCAN+rVV10 potentials and edges of a bulk crystal in our DFT code, 2 runs (10 to 32 atoms): 5 to 19 s each on 16 vCPUs (AMD EPYC, Intel Xeon).", "HSE06 band edges of a bulk crystal in our DFT code (32 atoms): 12 s on 60 vCPUs (AMD EPYC).", "HSE06 band edges of a bulk crystal in our DFT code (10 atoms): 7 s on 16 vCPUs (AMD EPYC).", "r²SCAN+rVV10 relaxation of a slab in our DFT code, 3 runs (96 to 196 atoms): 41 to 321 s each on 16 vCPUs (AMD EPYC, Intel Xeon).", "r²SCAN+rVV10 single point of a slab in our DFT code, 3 runs (96 to 196 atoms): 68 to 560 s each on 16 vCPUs (AMD EPYC, Intel Xeon)."]}